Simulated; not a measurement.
{"formula": "Zn3PAt3", "space_group": "Pm", "property": "Bader charges", "method": {"name": "r²SCAN+rVV10, with Bader's analysis of the density", "program": "our DFT code", "known_error": "In our tests on over 100 crystals, our DFT code's and VASP's mean charges of an element differed by 0.01 e in the median, and by about 0.3 e at most, in perchlorates, where our DFT code's match a calculation with all the electrons."}, "notes": ["A Bader charge is not an oxidation state: in a salt it's usually smaller, and in an alloy it also counts how the atoms share the space.", "Our own script averages the atoms' charges, and gives any maximum of the density on a bond between two like atoms of a non-metal or metalloid to those atoms.", "The values leave out spin–orbit coupling.", "The remaining notes are on the crystal's structure and ground state.", "Nearly all the compounds of At from which the hull is built are copies of like elements' compounds, so a missing competing phase is likelier than usual.", "Spin–orbit coupling, left out unless a result names it, is strong in At. In our r²SCAN tests it raised four astatides' formation energies by 0.2 eV per At atom, lowered KAtF₄'s by as much, and narrowed the astatides' gaps by up to 0.9 eV.", "The gap in r²SCAN+rVV10 is typically 20 to 30% too narrow, by our tests.", "With spin–orbit coupling a gap in r²SCAN+rVV10 is usually too narrow, so it needn't be nearer the real one than the gap without."], "values": {"mean_charges_e": {"Zn": 0.65, "P": -0.85, "At": -0.37}, "mean_basin_volumes_Å3": {"Zn": 16.8, "P": 28.3, "At": 46.1}}, "structure": {"cell": {"a": 7.001, "b": 4.17, "c": 7.437, "beta": 90.14}, "sites": [["Zn", "1a", 0, 0, 0], ["Zn", "1a", 0.4478, 0, 0.7413], ["Zn", "1b", 0.0283, 0.5, 0.6092], ["P", "1a", 0.1205, 0, 0.7136], ["At", "1a", 0.62, 0, 0.0656], ["At", "1b", 0.1342, 0.5, 0.221], ["At", "1b", 0.6224, 0.5, 0.547]], "relaxed_in": "r²SCAN+rVV10", "starting_structure": "a guess, made by putting other elements into another crystal's structure, with its cell estimated from like compounds, by learned potentials and a fit to DFT's volumes"}, "ground_state": {"method": "r²SCAN+rVV10", "program": "our DFT code", "energy_above_hull_meV_per_atom": 4, "magnetic_order": "none"}, "run_times": {"this_property": ["Our DFT code, r²SCAN+rVV10 single point with Bader charges (7 atoms, 192 k-points): 50 s on 4 vCPUs (Intel Xeon)."]}}